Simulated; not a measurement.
{"property": "local vibrational modes of a defect", "host": "rutile GeO₂", "formula": "GeO2", "defect": "a vacancy of O paired with an interstitial H", "symbol": "v_O–H_i", "charge": "+1", "space_group_of_the_host": "P4_2/mnm", "series": ["Local modes of an interstitial H paired with another defect, in rutile GeO₂", "Local modes of v_O–H_i in rutile GeO₂, by charge", "Local modes of v_O–H_i(+1) across hosts"], "method": "Every value is calculated by DFT, and not measured, in the plane-wave PAW program VASP 6.6.1, and is in the meta-GGA r²SCAN unless it's under another method's name. The cell has 84 sites, on the lattice of r²SCAN in our DFT code, with one mean-value k-point, a cutoff of 500 eV and the PAW files Ge_d, H_GW and O_GW_new. Its charge has a uniform background, and its forces no correction for that. Each run began with a rough one in PBEsol, from neutral atoms, whose mismatch in charge can set off a BRMIX warning there. The form and spin that it starts from were the lowest at this charge in HSE06, in a search of many sites, shapes and spins in our DFT code, on an earlier build, in which this charge is stable for some Fermi levels. That leaves out states whose carrier spreads into the host's bands. Such a search misses a lower form in about 4% of cases. r²SCAN relaxed that start, and moved the light atom (H#1) by ±0.02 Å along three axes. The other force constants began as the perfect supercell's in r²SCAN, with guessed springs for new bonds. Those that a local mode needs were then calculated, by further moves along it, until at least 95% of it lay along calculated moves. That analysis is by our own code. To compare methods, the screened hybrid HSE06 and the GGAs PBEsol and RPBE were each set to relax the defect in that cell, and to move it there along the highest of those modes, up to three (only the highest of a degenerate set), allowing for a small change in their shape. All keep that one lattice. Each method's own would change its values. There is no dispersion term, spin–orbit coupling, temperature or zero-point expansion of the lattice.", "lab_check": "For modes of H, r²SCAN passed a check against 43 measured lines, mostly stretches, in Si, Ge, III–V and II–VI compounds and oxides. Taking the anharmonic fundamental where one is given, it was 3.3% off on average and 12% at worst, and its changes between defects in one host were 15% off, with the right sign in all 61 that were over 3%. Ten of those stretches have only a harmonic value, which was 5% too high on average. With the same anharmonic shifts, HSE06 was about 4% off (mostly too high), PBEsol 6% (mostly too low) and RPBE 3%. Over both H and heavier atoms, 45 isotope shifts were 4.6% off. Most of the measured lines were read in abstracts, reviews and tables, and no mode in a gap of the host's bands was among them.", "known_error": "In 95 defects in oxides, nitrides and other crystals with wide gaps, a cell of about twice this size changed local modes by 0.5% on average and 2.6% at most, but for one that relaxed otherwise. A 2×2×2 k-mesh changed those of about 120 defects by 0.2% on average and 3% at most. Harder PAW files at 950 eV changed 115 defects' modes by 0.5% on average and 7% at most. Moving every atom changed three defects' by at most 0.2%. A mode near a band's edge can count as local in one cell and not in another, and one can be missed if it's weakly localised, above all in a gap, or if it lies mostly on a displaced neighbour. Under 1,000 cm⁻¹ HSE06's values, which come from its forces, are now and then rough. ", "definitions": "A local mode here lies outside the perfect crystal's phonon bands (over 1% above their top, or in a gap and 2.5% clear of them), and has at least 30% of its kinetic energy on the light atoms and their neighbours. The defect's other atoms may have modes of their own, which are given apart, and only where they were calculated and lie over 2% above the bands. The point group is that of the atoms within about 3 Å of the defect, to 0.05 Å. Modes that it makes degenerate are given as one, at their mean, since the cell's shape and its k-points can split them, and can lower the point group too. Wavenumbers are harmonic unless they're called anharmonic, and are for each element's commonest isotope. Whether a mode shows in infrared absorption or Raman scattering isn't calculated. A light atom's force constants and own wavenumbers are with every other atom held, along its three principal axes, and aren't lines of a spectrum. Its quartiles are those of the wavenumbers among which its kinetic energy along that axis is shared once all atoms move. Inside the host's bands these are rough, since they rest mostly on the perfect crystal's force constants, and are no sharp lines. A small v is a vacancy.", "notes": ["The perfect host's force constants were calculated with the PAW file Ge_d_GW in place of Ge_d.", "In the search the H simply filled the vacancy's site, so this is substitutional H."], "structure_in_r²SCAN": {"shape": "One H lies on a 3-fold site of O, with 2 Ge at 1.83 to 1.86 Å.", "point_group": "C2v", "atoms_Å": {"H#1": "0.000 0.000 0.000", "Ge#2": "-0.794 0.800 -1.447", "Ge#3": "-0.800 0.806 1.470", "Ge#4": "1.591 -1.592 0.011"}, "largest_force_left_eV/Å": 0.006}, "electrons_in_r²SCAN": {"net_spin_μB": 0, "least_gap_within_one_spin_at_the_k_point_eV": 3.55, "energies_of_other_net_spins_above_it_unrelaxed_eV": {"2 μB": 3.54}}, "top_of_the_host's_phonon_bands_in_r²SCAN": "864 cm⁻¹, from the force constants of a perfect cell of 144 sites. Those lack the long-range field of the longest longitudinal optical waves, which may lie higher, or in a gap. Without that field a gap among the optical bands can also close, and a mode in it then isn't listed.", "local_modes": [{"r²SCAN_wavenumber_cm⁻¹": 1302, "degeneracy": 1, "lies": "51% above the host's phonon bands", "shares_of_its_kinetic_energy": {"H#1": 0.94}, "moves_for_a_longest_of_1": {"H#1": "-0.70 0.71 -0.03"}, "changes_of_bonds_with_those_moves": {"H#1–Ge#2": -0.64, "H#1–Ge#3": -0.59, "H#1–Ge#4": 1.0}, "direction_of_H#1's_move": "88° from the c axis", "isotopes_in_r²SCAN": [{"change": "D in place of H at H#1", "wavenumber_cm⁻¹": 955, "shift_cm⁻¹": -346.7, "ratio_of_H's_to_D's": 1.363}], "by_method_cm⁻¹": {"r²SCAN": 1302, "HSE06": 1332, "PBEsol": 1261, "RPBE": 1294}, "methods'_range_as_%_of_their_mean": 5.5}, {"r²SCAN_wavenumber_cm⁻¹": 994, "degeneracy": 1, "lies": "15% above the host's phonon bands", "shares_of_its_kinetic_energy": {"H#1": 0.79}, "moves_for_a_longest_of_1": {"H#1": "-0.06 -0.10 -0.99"}, "changes_of_bonds_with_those_moves": {"H#1–Ge#2": -0.76, "H#1–Ge#3": 0.8}, "direction_of_H#1's_move": "6° from the c axis", "isotopes_in_r²SCAN": [{"change": "D in place of H at H#1", "no_value": "It then mixes with other modes, or no longer counts as local."}], "by_method_cm⁻¹": {"r²SCAN": 994, "HSE06": 994, "PBEsol": 964, "RPBE": 996}, "methods'_range_as_%_of_their_mean": 3.2}, {"r²SCAN_wavenumber_cm⁻¹": 948, "degeneracy": 1, "lies": "10% above the host's phonon bands", "shares_of_its_kinetic_energy": {"H#1": 0.94}, "moves_for_a_longest_of_1": {"H#1": "0.71 0.70 -0.09"}, "direction_of_H#1's_move": "85° from the c axis", "isotopes_in_r²SCAN": [{"change": "D in place of H at H#1", "no_value": "It then mixes with other modes, or no longer counts as local."}], "by_method_cm⁻¹": {"r²SCAN": 948, "HSE06": 929, "PBEsol": 873, "RPBE": 908}, "methods'_range_as_%_of_their_mean": 8.2}], "light_atoms_in_r²SCAN": [{"atom": "H#1", "neighbours_Å": {"Ge#2": 1.835, "Ge#3": 1.857, "Ge#4": 2.25}, "principal_axes": [{"axis": "-0.70 0.71 -0.03", "force_constant_eV/Å²": 6.0, "own_wavenumber_cm⁻¹": 1272, "quartiles_cm⁻¹": [1300, 1300, 1300]}, {"axis": "0.65 0.65 0.40", "force_constant_eV/Å²": 3.24, "own_wavenumber_cm⁻¹": 936, "quartiles_cm⁻¹": [950, 950, 950]}, {"axis": "-0.30 -0.26 0.92", "force_constant_eV/Å²": 3.15, "own_wavenumber_cm⁻¹": 921, "quartiles_cm⁻¹": [950, 990, 990]}], "harmonic_zero_point_energy_saved_by_D_meV": 56}], "bonds_by_method_Å": {"mean from H#1 to Ge#2 and Ge#3": {"r²SCAN": 1.846, "HSE06": 1.849, "PBEsol": 1.857, "RPBE": 1.85}}, "host_crystal": {"primitive_cell_Å": ["0.0000 0.0000 2.8701", "4.4116 0.0000 0.0000", "0.0000 4.4116 0.0000"], "supercell_matrices": {"84 sites": [[3, -1, 0], [0, -2, -1], [-1, 1, -2]]}}, "run_times": ["r²SCAN relaxation, force constants and local modes, in VASP, in the small cell (84 atoms): 2,258 s on 16 vCPUs (AMD EPYC).", "HSE06 relaxation and displacements, in VASP, in the small cell (84 atoms): 4,104 s on 32 vCPUs (AMD EPYC).", "PBEsol relaxation and displacements, in VASP, in the small cell (84 atoms): 363 s on 16 vCPUs (AMD EPYC).", "RPBE relaxation and displacements, in VASP, in the small cell (84 atoms): 670 s on 16 vCPUs (AMD EPYC).", "r²SCAN single point at another spin, in VASP, in the small cell (84 atoms): 161 s on 16 vCPUs (AMD EPYC)."]}